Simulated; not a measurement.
{"series": "Adsorption of the compounds M(NMe2)4 on hydroxylated anatase TiO₂(001), with 4.7 terminal OH per nm²", "what_changes": "the central atom M", "about": "These values are gathered from the members' own records, and the series may have further members that aren't given here. A pair of members is compared in the methods that have both. The methods disagree on it if two put it in opposite orders, each by more than any stated margin, and it's otherwise too close to tell if one is within that margin. Signs are counted likewise. A percentage is null where the mean size is within the margin. Agreement between methods doesn't show that they're right.", "quantities": [{"quantity": "adsorption energy, in eV", "methods_and_checks": ["Plane-wave PAW DFT, with one adsorbate in a periodic slab's cell. A learned potential proposed the poses, r²SCAN+rVV10 relaxed the best, and the other functionals took its lowest structure, which they relaxed again on metals and left as it was elsewhere, so another form may be lower in them. Each value is for the lowest structure found in which the adsorbate stays whole, counted from the clean slab and the free adsorbate, and is negative for binding. A member that reacted in every start, or in effect in its lowest structure, is missing. Reactions weren't searched for and no barrier was calculated, so a member with no remark on a lower product may be only metastable too. Members can also differ in their cell, as each one's coverage shows, and unlike surfaces in their slab's thickness and in how fully they're ended."], "members": [{"member": "Ti(NMe2)4", "note": "0.8 per nm²; Ti bonded to the surface's O at 2.01 Å; the search also met a lower product of a reaction, at -2.12 eV in r²SCAN+rVV10; its class is unchecked against measurements", "r²SCAN+rVV10": -1.53, "rev-vdW-DF2": -0.87, "RPBE-D3": -1.11, "HSE06-D3": -1.49, "ωB97M-V": -1.67}, {"member": "Zr(NMe2)4", "note": "0.8 per nm²; Zr bonded to the surface's O at 2.19 Å; the search also met a lower product of a reaction, at -3.77 eV in r²SCAN+rVV10; its class is unchecked against measurements", "r²SCAN+rVV10": -2.14, "rev-vdW-DF2": -1.46, "RPBE-D3": -1.66, "HSE06-D3": -2.11, "ωB97M-V": -2.29}, {"member": "Mo(NMe2)4", "note": "0.8 per nm²; N bonded to the surface's Ti at 2.15 Å; its class is unchecked against measurements; its own record has a doubt", "r²SCAN+rVV10": -1.44, "rev-vdW-DF2": -0.87, "RPBE-D3": -1.01, "HSE06-D3": -1.17}, {"member": "Sn(NMe2)4", "note": "0.8 per nm²; N bonded to the surface's Ti at 2.18 Å; its class is unchecked against measurements", "r²SCAN+rVV10": -1.79, "rev-vdW-DF2": -1.19, "RPBE-D3": -1.32, "HSE06-D3": -1.7, "ωB97M-V": -1.82}, {"member": "Hf(NMe2)4", "note": "0.8 per nm²; N bonded to the surface's Ti at 2.04 Å; the search also met a lower product of a reaction, at -2.61 eV in r²SCAN+rVV10; its class is unchecked against measurements", "r²SCAN+rVV10": -2.13, "rev-vdW-DF2": -1.41, "RPBE-D3": -1.47, "HSE06-D3": -1.93, "ωB97M-V": -2.27}], "agreement": {"margin": 0.05, "all methods": {"on_each_member's_sign": {"agree": 5, "disagree": 0}, "on_each_pair's_order": {"agree": 8, "disagree": 0, "too_close_to_tell": 2}}, "rev-vdW-DF2 against r²SCAN+rVV10": {"on_each_member's_sign": {"agree": 5, "disagree": 0}, "on_each_pair's_order": {"agree": 8, "disagree": 0, "too_close_to_tell": 2}, "mean_difference": 0.646, "mean_absolute_difference_as_percent_of_the_mean_size": 35.8, "mean_absolute_difference_in_changes_between_members_as_percent_of_their_mean_size": 19.0}, "RPBE-D3 against r²SCAN+rVV10": {"on_each_member's_sign": {"agree": 5, "disagree": 0}, "on_each_pair's_order": {"agree": 9, "disagree": 0, "too_close_to_tell": 1}, "mean_difference": 0.492, "mean_absolute_difference_as_percent_of_the_mean_size": 27.2, "mean_absolute_difference_in_changes_between_members_as_percent_of_their_mean_size": 26.5}, "HSE06-D3 against r²SCAN+rVV10": {"on_each_member's_sign": {"agree": 5, "disagree": 0}, "on_each_pair's_order": {"agree": 9, "disagree": 0, "too_close_to_tell": 1}, "mean_difference": 0.126, "mean_absolute_difference_as_percent_of_the_mean_size": 7.0, "mean_absolute_difference_in_changes_between_members_as_percent_of_their_mean_size": 32.0}, "ωB97M-V against r²SCAN+rVV10": {"on_each_member's_sign": {"agree": 4, "disagree": 0}, "on_each_pair's_order": {"agree": 5, "disagree": 0, "too_close_to_tell": 1}, "mean_difference": -0.115, "mean_absolute_difference_as_percent_of_the_mean_size": 6.1, "mean_absolute_difference_in_changes_between_members_as_percent_of_their_mean_size": 16.6}}}]}